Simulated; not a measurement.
{"series": "Core-level shifts of the host's atoms around an interstitial guest next to an interstitial O in β-Ga₂O₃", "what_changes": "the guest and the charge, and with them at times the shape or the kind of site", "about": "These values are gathered from the members' own records, and the series may have further members that aren't given here. A pair of members is compared in the methods that have both. The methods disagree on it if two put it in opposite orders, each by more than any stated margin, and it's otherwise too close to tell if one is within that margin. Signs are counted likewise. A percentage is null where the mean size is within the margin. Agreement between methods doesn't show that they're right.", "quantities": [{"quantity": "the O 1s shift of any O that is bonded to H, or else of the defect's own O, or else of the one whose bonds it changes most, or if our count of bonds finds none, of the one within 5.5 Å that has the largest initial-state shift, against its own site in the perfect crystal (or, if it's on none, the mean of the sites), in eV", "methods_and_checks": ["Each is a ΔSCF shift in VASP, with a whole core hole, on r²SCAN's structure in a cell of 170 sites, and is positive for a higher binding energy. A small v is a vacancy. This method missed its lab check: r²SCAN's shifts of hosts' atoms were a mean 56% off those measured for the same bonds at surfaces, at interfaces and in films, mostly too large at charged defects and too small at neutral ones, and its shifts of guests were 89% off. That of Si–H in silicon had the wrong sign, and no metal's line was checked."], "members": [{"member": "H_i–O_i(+1)", "note": "The O is on or near a site of its own, 1.0 Å from the nearest part of the defect, and has 1 H at 1.02 Å, 3 Ga at 1.95 to 2.11 Å and 1 O at 2.39 Å. The site of O that holds O and O is of kind 3 of 3, which has 3 Ga at 1.84 to 1.94 Å in the perfect crystal.", "r²SCAN": 2.06, "HSE06": 2.08, "PBEsol": 1.91}, {"member": "H_i–O_i(-1)", "note": "The O is part of the defect itself, on no site of O's own or sharing one, and has 1 H at 0.99 Å, 3 Ga at 1.90 to 2.14 Å and 4 O at 2.29 to 2.39 Å.", "r²SCAN": -0.85, "HSE06": -0.87, "PBEsol": -0.83}], "agreement": {"margin": 0.1, "all methods": {"on_each_member's_sign": {"agree": 2, "disagree": 0}, "on_each_pair's_order": {"agree": 1, "disagree": 0}}, "HSE06 against r²SCAN": {"on_each_member's_sign": {"agree": 2, "disagree": 0}, "on_each_pair's_order": {"agree": 1, "disagree": 0}, "mean_difference": 0.0, "mean_absolute_difference_as_percent_of_the_mean_size": 1.4, "mean_absolute_difference_in_changes_between_members_as_percent_of_their_mean_size": 1.4}, "PBEsol against r²SCAN": {"on_each_member's_sign": {"agree": 2, "disagree": 0}, "on_each_pair's_order": {"agree": 1, "disagree": 0}, "mean_difference": -0.065, "mean_absolute_difference_as_percent_of_the_mean_size": 5.8, "mean_absolute_difference_in_changes_between_members_as_percent_of_their_mean_size": 5.8}}}, {"quantity": "the Ga 2p shift of the defect's own Ga, or else of the one whose bonds it changes most, or if our count of bonds finds none, of the one within 5.5 Å that has the largest initial-state shift, against its own site in the perfect crystal (or, if it's on none, the mean of the sites), in eV", "methods_and_checks": ["Each is a ΔSCF shift in VASP, with a whole core hole, on r²SCAN's structure in a cell of 170 sites, and is positive for a higher binding energy. A small v is a vacancy. This method missed its lab check: r²SCAN's shifts of hosts' atoms were a mean 56% off those measured for the same bonds at surfaces, at interfaces and in films, mostly too large at charged defects and too small at neutral ones, and its shifts of guests were 89% off. That of Si–H in silicon had the wrong sign, and no metal's line was checked."], "members": [{"member": "H_i–O_i(+1)", "note": "The Ga is on or near a site of its own, 2.2 Å from the nearest part of the defect, and has 4 O at 1.81 to 1.95 Å. It was chosen for its initial-state shift. The site of O that holds O and O is of kind 3 of 3, which has 3 Ga at 1.84 to 1.94 Å in the perfect crystal.", "r²SCAN": 0.74, "HSE06": 0.76, "PBEsol": 0.69}, {"member": "H_i–O_i(-1)", "note": "The Ga is on or near a site of its own, 1.9 Å from the nearest part of the defect, and has 5 O at 1.88 to 1.94 Å.", "r²SCAN": -0.82, "HSE06": -0.83, "PBEsol": -0.81}], "agreement": {"margin": 0.1, "all methods": {"on_each_member's_sign": {"agree": 2, "disagree": 0}, "on_each_pair's_order": {"agree": 1, "disagree": 0}}, "HSE06 against r²SCAN": {"on_each_member's_sign": {"agree": 2, "disagree": 0}, "on_each_pair's_order": {"agree": 1, "disagree": 0}, "mean_difference": 0.005, "mean_absolute_difference_as_percent_of_the_mean_size": 1.9, "mean_absolute_difference_in_changes_between_members_as_percent_of_their_mean_size": 1.9}, "PBEsol against r²SCAN": {"on_each_member's_sign": {"agree": 2, "disagree": 0}, "on_each_pair's_order": {"agree": 1, "disagree": 0}, "mean_difference": -0.02, "mean_absolute_difference_as_percent_of_the_mean_size": 3.8, "mean_absolute_difference_in_changes_between_members_as_percent_of_their_mean_size": 3.8}}}]}